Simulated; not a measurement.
{"material": "amorphous As₃₃Ga₁₃S₄₁.₆Se₁₂.₄", "family": "chalcogenide glasses", "design": {"Ge": 0, "As": 33, "Sb": 0, "Si": 0, "Ga": 13, "chalcogens": {"S": 77, "Se": 23}}, "nominal_atomic_percent": {"As": 33, "Ga": 13, "S": 41.58, "Se": 12.42}, "method": "One small cell of this glass, which a learned potential quenched from the melt. r²SCAN-D3 in the DFT code relaxed the atoms without spin, in a cell whose volume the potential had set, and HSE06 was run on the result. A gap lies between a cell's highest filled and lowest empty levels at Γ. The gap without tail states leaves about four orbitals per hundred atoms out of each band. The formation energy is from the elements' crystals, with no correction. The quench is many orders of magnitude faster than any real melt's, and the glass has no hydrogen or pores, so a deposited film may be denser or lighter. This composition may crystallise or unmix when it is really melted. In tests r²SCAN-D3 lowered the potential's resting cells by 20 to 75 meV/atom, so the potential's structures are approximate.", "check_against_measurements": "None of these values has been checked against measurements.", "atoms_in_the_cell": {"As": 26, "Ga": 10, "S": 33, "Se": 10}, "shows_crystalline_order": false, "formation_energy_ev_per_atom": -0.233, "r2scan_gap_ev": 0.151, "r2scan_gap_without_tail_states_ev": 1.857, "hse06_gap_ev": 0.28, "hse06_gap_without_tail_states_ev": 2.355, "relaxation": {"converged": true, "steps": 18, "energy_change_ev": -2.305, "largest_force_left_ev_per_angstrom": 0.042}, "structure_from_the_learned_potential": {"cubic_cell_side_angstrom": 12.75, "positions_angstrom": {"As": [[4.616, 12.332, 8.9], [6.054, 3.374, 7.074], [8.414, 4.091, 6.738], [9.479, 10.225, 7.28], [5.555, 2.004, 1.13], [12.286, 6.315, 2.863], [0.234, 5.768, 10.388], [6.947, 7.746, 11.294], [10.066, 3.669, 3.48], [7.368, 4.827, 0.08], [0.338, 8.318, 4.167], [10.333, 10.077, 10.868], [0.283, 9.61, 0.197], [6.201, 6.747, 2.903], [5.405, 6.232, 8.856], [7.522, 0.385, 3.545], [6.469, 12.116, 1.531], [11.902, 2.465, 10.403], [4.009, 11.303, 4.877], [10.883, 8.317, 12.591], [3.577, 11.602, 12.238], [9.516, 4.9, 11.339], [0.128, 3.989, 12.158], [2.568, 11.315, 9.914], [6.006, 10.23, 8.904], [1.685, 6.76, 5.683]], "Ga": [[0.66, 3.132, 5.302], [3.234, 1.264, 3.612], [3.179, 1.767, 11.382], [1.002, 12.631, 6.148], [12.082, 0.665, 3.179], [9.856, 11.399, 1.55], [7.36, 10.068, 4.518], [1.903, 9.151, 7.629], [2.547, 7.159, 1.71], [1.807, 3.756, 8.563]], "S": [[0.464, 7.386, 7.461], [11.651, 12.678, 1.108], [2.186, 1.708, 9.378], [12.206, 4.184, 8.765], [10.964, 4.739, 0.323], [5.099, 0.369, 11.032], [5.795, 3.999, 9.228], [6.163, 9.894, 11.144], [8.225, 12.213, 0.185], [12.571, 10.603, 10.965], [8.103, 6.295, 1.648], [7.668, 2.912, 1.236], [12.642, 1.677, 6.806], [10.366, 1.668, 4.356], [3.597, 11.95, 2.782], [9.925, 9.114, 1.656], [4.704, 6.421, 1.293], [2.072, 8.995, 2.947], [5.03, 2.59, 3.239], [8.101, 4.196, 4.51], [1.462, 5.309, 2.451], [1.174, 2.227, 3.198], [0.728, 11.083, 7.779], [7.48, 7.109, 9.154], [2.393, 5.428, 9.97], [4.958, 6.72, 11.016], [3.275, 0.539, 5.877], [3.017, 9.148, 9.599], [6.216, 12.013, 5.212], [2.084, 0.406, 0.075], [9.1, 11.473, 3.836], [8.057, 8.8, 6.264], [9.665, 2.746, 10.701]], "Se": [[0.192, 11.53, 4.262], [1.662, 7.773, 12.298], [10.397, 8.668, 8.936], [6.051, 9.153, 2.765], [3.503, 8.238, 6.12], [7.872, 1.817, 7.203], [8.004, 11.548, 8.697], [2.649, 4.057, 6.346], [11.683, 4.942, 4.969], [4.108, 3.574, 12.541]]}}, "structure_relaxed_by_dft": {"cubic_cell_side_angstrom": 12.75, "positions_angstrom": {"As": [[4.854, 12.345, 8.861], [6.152, 3.388, 6.844], [8.529, 4.17, 6.725], [9.688, 9.907, 7.409], [5.411, 2.202, 1.227], [0.21, 5.942, 2.609], [0.049, 5.669, 10.408], [6.933, 7.476, 10.817], [10.185, 3.871, 3.466], [7.287, 4.937, 0.017], [0.345, 8.202, 3.779], [10.414, 10.079, 10.929], [0.217, 9.341, 0.233], [6.294, 7.058, 2.635], [5.131, 5.907, 8.602], [7.235, 0.524, 3.88], [6.263, 12.028, 1.62], [11.419, 2.474, 10.008], [3.869, 11.409, 5.025], [10.662, 8.428, 0.063], [4.21, 11.68, 12.413], [9.467, 5.01, 11.444], [12.608, 3.672, 11.922], [2.683, 11.396, 9.805], [6.183, 10.239, 8.721], [1.411, 6.909, 5.73]], "Ga": [[0.601, 3.142, 5.384], [3.091, 1.441, 3.665], [3.324, 1.87, 11.371], [0.96, 12.725, 6.301], [12.105, 0.602, 3.262], [9.772, 11.526, 1.747], [7.564, 10.13, 4.634], [1.946, 8.915, 7.936], [2.897, 7.195, 1.84], [1.748, 3.628, 8.545]], "S": [[0.138, 7.69, 7.438], [11.6, 12.642, 1.181], [1.973, 1.647, 9.639], [12.159, 4.217, 8.642], [10.819, 4.287, 0.322], [5.306, 0.378, 10.96], [5.726, 3.721, 9.053], [6.546, 9.752, 10.87], [8.045, 12.215, 0.4], [12.677, 9.883, 10.8], [8.166, 6.411, 1.528], [7.538, 2.977, 1.106], [12.442, 1.701, 6.852], [10.297, 1.795, 4.18], [3.506, 12.065, 2.954], [9.712, 9.28, 1.882], [4.946, 7.022, 0.899], [2.243, 9.026, 2.956], [4.851, 2.835, 3.326], [8.307, 4.547, 4.515], [2.333, 5.313, 2.931], [1.002, 2.27, 3.233], [1.235, 11.186, 8.011], [7.201, 6.925, 8.656], [2.222, 5.373, 9.935], [4.838, 6.594, 10.715], [3.192, 0.727, 5.908], [3.026, 9.192, 9.906], [6.157, 11.943, 5.426], [2.699, 0.395, 0.302], [9.002, 11.827, 4.023], [8.367, 8.634, 6.046], [9.293, 3.037, 10.318]], "Se": [[12.743, 11.47, 4.58], [1.177, 7.093, 0.101], [9.856, 8.364, 9.318], [6.147, 9.539, 2.822], [3.39, 8.182, 6.209], [7.96, 1.849, 6.886], [8.182, 11.545, 8.31], [2.651, 3.876, 6.374], [11.881, 5.032, 4.922], [4.221, 3.709, 12.514]]}}, "run_times": ["a learned potential's quench at 0.5 K/ps in LAMMPS, 4 melts to a run, 4 runs (399 to 401 atoms): 7,964 to 8,283 s each on 4 vCPUs (AMD EPYC).", "a learned potential's quench of 6 small cells in LAMMPS (79 atoms): 338 s on 4 vCPUs (AMD EPYC).", "r²SCAN-D3 relaxation, 6 runs (79 to 82 atoms): 131 to 479 s each on 16 vCPUs (AMD EPYC, Intel Xeon).", "r²SCAN-D3 single point, 6 runs (79 to 82 atoms): 9 to 12 s each on 16 vCPUs (AMD EPYC).", "HSE06 single point, 6 runs (79 to 82 atoms): 23 to 124 s each on 16 vCPUs (AMD EPYC, Intel Xeon)."]}